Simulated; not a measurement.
{"formula": "SrGe7P12", "space_group": "R-3", "property": "orbital make-up of the electronic states", "method": {"name": "r²SCAN, with Löwdin's projections of the states", "program": "our DFT code", "known_error": "In our tests on 61 crystals, our DFT code and VASP agreed within 0.05 eV on a centre and 1 point on a share nine times in ten, but another choice of orbitals often changes a share by 10 to 60% of itself, and typically moves a centre by 0.1 eV, or by 0.3 for an early metal's d and 0.7 for a metal's p."}, "notes": ["Our DFT code projects the states on free atoms' orbitals, made orthogonal by Löwdin's method, and our own script averages over energy, so counts and shares are approximate.", "A shell's centre is the mean energy of the middle 80% of its filled states, over all its element's atoms, and its marks are the means around their 10% and 90% points. Its count includes its share of the bonds, so a formally empty shell has one too.", "Energies are from the valence-band top, and states are counted down to −17 eV. A shell may have gaps between its marks, so its centre is a mean and needn't be a level. Weight in a distant band can pull a mark far out, and the centre too.", "The shares of the highest filled and the lowest empty state are means over any states that are degenerate with them. Those within 0.3 eV can differ, since a flatter band nearby can outweigh that state.", "The rest of the states lies in shells that aren't named, such as most elements' outer s, or in no orbital, as between the atoms. Most metals' empty p shells aren't projected on, so their neighbours' counts and shares take in part of that weight.", "The empty d shell of Sr is projected on for the shares, and not for the counts.", "The d shell of Sr is wide enough to take in part of the neighbours' states, so its weight in the filled states can be too high.", "The remaining notes are on the crystal's structure and ground state.", "The gap in r²SCAN is typically 20 to 30% too narrow, by our tests."], "values": {"filled_shells": {"Ge 4s": {"electrons_per_atom": 1.3, "centre_eV": -9.42, "lower_mark_eV": -13.6, "upper_mark_eV": -4.5}, "Ge 4p": {"electrons_per_atom": 2.5, "centre_eV": -4.82, "lower_mark_eV": null, "upper_mark_eV": -1.4}, "P 3p": {"electrons_per_atom": 3.5, "centre_eV": -3.52, "lower_mark_eV": -8.7, "upper_mark_eV": -1.0}}, "shares_within_0.3_eV_of_the_valence_band_top_percent": {"P 3p": 78, "Ge 4p": 12, "Sr 4d": 2, "Ge 4s": 1, "the rest": 7}, "shares_within_0.3_eV_of_the_conduction_band_bottom_percent": {"P 3p": 48, "Ge 4s": 25, "Ge 4p": 9, "Sr 4d": 3, "the rest": 15}, "shares_of_the_highest_filled_state_percent": {"P 3p": 84, "Ge 4p": 8, "Ge 4s": 1, "the rest": 7}, "shares_of_the_lowest_empty_state_percent": {"P 3p": 47, "Ge 4s": 27, "Ge 4p": 8, "Sr 4d": 4, "the rest": 15}}, "structure": {"cell": {"a": 12.709, "c": 9.214}, "sites": [["Sr", "3a", 0, 0, 0], ["Ge", "3b", 0, 0, 0.5], ["Ge", "18f", 0.0302, 0.429, 0.0465], ["P", "18f", 0.0046, 0.5696, 0.7033], ["P", "18f", 0.0664, 0.8949, 0.6853]], "relaxed_in": "r²SCAN", "starting_structure": "a guess, made by putting other elements into another crystal's structure, and relaxing or resizing it with learned potentials"}, "ground_state": {"method": "r²SCAN", "program": "our DFT code", "energy_above_hull_meV_per_atom": 0, "magnetic_order": "none"}, "notes_on_the_results": {"notes": ["Part of Ge 4p lies far down, among the s bands, which pull its lower mark down to −11.5 eV, so that isn't given as a value."]}, "run_times": {"this_property": ["Our DFT code, r²SCAN single point with density of states, 2 runs (20 atoms, 4×4×4 k-mesh, 8×8×8 k-mesh for the density of states): 27 to 45 s each on 16 vCPUs (AMD EPYC).", "Of these, the runs added for the analysis of the shells (methods run: r²SCAN) used 7.2 vCPU-minutes.", "Of these, the runs added for the analysis of the band edges (methods run: r²SCAN) used 12 vCPU-minutes.", "A calculation may also rest on runs that weren't added for it."]}}